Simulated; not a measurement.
{"material": "Pnnm NiSb₂(010) on P4₂/mnm PbO₂(101)", "family": "metals on semiconductors and insulators", "design": {"substrate": "PbO2", "film": "NiSb2", "fit": 1}, "method": "Our DFT code. r²SCAN+rVV10 with PAW at 480 eV and a dipole correction, on two stoichiometric slabs that meet at one interface, in vacuum. A metal's slab is about 12 Å thick, and another's about 18 to 22 Å, or less in the densest crystals. The learned potential PET-MAD, with D3, thins the strained film, relaxes each slab's far face, and searches the placings of a few stored endings. It moves a magnetic metal, and some other magnets, only as a whole, and those thin as a usual metal does. For up to three pairs of endings, DFT then relaxes up to 6 Å on each side of the interface, with the rest of the film rigid, and the same atoms of each slab alone. The values are those of the pair with the highest work of separation less the cost of its two cuts, which is the potential's less what the bare slabs gain in DFT. Band edges are the unstrained bulk crystals' in HSE06, plus spin–orbit shifts from r²SCAN in VASP where an element is as heavy as Cu (in a magnet, only with Se, Br, Te or I). They are lined up by the atoms' potentials in each slab's middle, and followed to the interface along any field there. Where a metal's carriers enter r²SCAN's own bands, they are read just behind the relaxed atoms. The crystals were relaxed once beforehand in VASP's r²SCAN+rVV10, and PET-MAD ranked their faces.", "check_against_measurements": {"summary": "The barriers were compared with published measurements on 249 pairs, whatever face was measured and with a pair's two barriers related by its measured gap, and were 0.45 eV off for electrons and 0.53 for holes (root mean square), with the largest misses on wide gaps. Their differences between two substrates under one metal beat predicting none, though for electrons only narrowly without the gaps of over 5 eV, but those between two metals on one substrate didn't: they were 0.44 eV off against 0.38, though 70% of those measured at 0.2 eV or more had the right sign. The works were compared with those of 62 pairs, mostly from liquid drops on ceramics or glass and then raised by 28% (the median by which the solid metals' calculated surface energies exceed their liquids' measured surface tensions), and were 0.76 J/m² too high on average, most of all on nitrides, SiC and diamond, and their differences were worse than predicting none (1.04 against 0.54 J/m²). The dipole is unchecked. Where two metals' barriers were calculated to differ by 0.65 eV or more, the measured difference was typically a third of that, so a ranking of metals is the calculation's, and may not hold in real contacts. The 25 electron barriers that were calculated at 0.6 eV or less, with 1.5 eV or more for holes, were 0.5 eV too low on average. About a fifth of the library was added after this comparison: most of its magnets, ordered alloys and semimetals, every crystal of over 24 atoms, and those with Pr, Nd or a noble gas. Eleven electron barriers with those metals, seven of them Cr's, were then 0.77 eV off, or 0.43 without Cr on BN, which was 2.2 eV too low. Three more were stopped unfinished.", "properties": {"electron barrier": {"bar": "missed, with an error in a change of substrate of 0.63 eV, against a bar of 0.40 and 1.31 for predicting no change", "least_change_taken_as_resolved": "0.65 eV"}, "hole barrier": {"bar": "missed, with an error in a change of substrate of 0.80 eV, against a bar of 0.40 and 1.71 for predicting no change", "least_change_taken_as_resolved": "0.8 eV"}}, "failed": {"a barrier's change between two metals on one substrate": "an error of 0.44 eV, against a bar of 0.40 and 0.38 for predicting no change", "work of separation": "an error in a change of 1.04 J/m², against a bar of 0.45 and 0.54 for predicting no change"}}, "known_limit": "Against measurements of liquid metals on crystals with a gap, this method's works of separation did worse than predicting no change. They are those of ideal, clean faces, and can be many times the measured ones, above all on diamond, SiC and nitrides.", "no_result": "PbO₂ has no gap in HSE06 with spin–orbit coupling.", "run_times": ["r²SCAN+rVV10 potentials and edges of a bulk crystal in our DFT code (6 atoms): 19 s on 16 vCPUs (Intel Xeon).", "HSE06 band edges of a bulk crystal in our DFT code (6 atoms): 9 s on 16 vCPUs (AMD EPYC).", "structure search with the learned potential PET-MAD and D3 (132 atoms): 514 s on 16 vCPUs (AMD EPYC)."]}